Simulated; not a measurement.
{"series": "Pairs of Al on a site of Zr with a defect on a site of O in polar Hf0.5Zr0.5O2 with its cations ordered, at the charge +1", "what_changes": "the partner", "about": "These values are gathered from the members' own records, and the series may have further members that aren't given here. A pair of members is compared in the methods that have both. The methods disagree on it if two put it in opposite orders, each by more than any stated margin, and it's otherwise too close to tell if one is within that margin. Signs are counted likewise. A percentage is null where the mean size is within the margin. Agreement between methods doesn't show that they're right.", "quantities": [{"quantity": "the relaxation volume with the Fermi level tied to the conduction band's edge, in Å³", "methods_and_checks": ["Plane-wave PAW DFT, from supercells' stresses, with each method on its own lattice. Against measurements, and as a share of their mean size, HSE06 missed the volumes of 12 dopants in Si, Ge, GaAs and diamond by 20% on average, the pressure shifts of 16 levels in Si, Ge, GaAs and InP by 19%, and the traceless dipoles of 6 defects in Si and diamond by 26%, with every clear sign right. Most of those levels' shifts are largely the band's own. No other host was checked, and so no oxide or nitride."], "members": [{"member": "N on a site of O", "HSE06": 3.0, "DD-r²SCAN": 3.1, "r²SCAN": 3.1}, {"member": "a vacancy of O", "HSE06": 1.5, "DD-r²SCAN": 1.3, "r²SCAN": 1.5}], "agreement": {"margin": 0.7, "all methods": {"on_each_member's_sign": {"agree": 2, "disagree": 0}, "on_each_pair's_order": {"agree": 1, "disagree": 0}}, "DD-r²SCAN against HSE06": {"on_each_member's_sign": {"agree": 2, "disagree": 0}, "on_each_pair's_order": {"agree": 1, "disagree": 0}, "mean_difference": -0.05, "mean_absolute_difference_as_percent_of_the_mean_size": 6.7, "mean_absolute_difference_in_changes_between_members_as_percent_of_their_mean_size": 20.0}, "r²SCAN against HSE06": {"on_each_member's_sign": {"agree": 2, "disagree": 0}, "on_each_pair's_order": {"agree": 1, "disagree": 0}, "mean_difference": 0.05, "mean_absolute_difference_as_percent_of_the_mean_size": 2.2, "mean_absolute_difference_in_changes_between_members_as_percent_of_their_mean_size": 6.7}}}]}